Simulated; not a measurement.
{"formula": "Pt2P", "space_group": "Cmc2_1", "property": "plasma frequency and Fermi velocity", "method": {"name": "r²SCAN", "program": "The DFT code and BoltzTraP2 26.3.1", "known_error": "In our tests on 28 metals, its plasma frequencies missed the measured ones by 13% in the median and were mostly too high, most of all in the magnets Fe and FeSn, at 1.7 and 2.6 times the measured."}, "notes": ["BoltzTraP2 interpolated the bands from 212 irreducible k-points. The sums over the Fermi surface are at 300 K, without spin–orbit coupling. The plasma frequency is Drude's, unscreened. All electrons are taken to have one mean free path λ, which isn't calculated. Correlations that make electrons heavier are left out."], "caution": "The crystal's structure or ground state is in some doubt; see the notes after the results.", "structure": {"cell": {"a": 3.523, "b": 17.95, "c": 5.838}, "sites": [["Pt", "4a", 0, 0.0382, 0], ["Pt", "4a", 0, 0.1889, 0.4973], ["Pt", "4a", 0, 0.3392, 0.5772], ["Pt", "4a", 0, 0.4172, 0.1413], ["P", "4a", 0, 0.228, 0.8734], ["P", "4a", 0, 0.455, 0.7721]], "relaxed_in": "r²SCAN", "starting_structure": "a guess, made by putting other elements into a known structure and scaling its cell"}, "values": {"plasma_frequency_eV": 3.05, "rms_fermi_velocity_1e5_m_per_s": 4.68, "resistivity_times_mean_free_path_1e-16_ohm_m2": 26.7, "lowest_plasma_frequency_eV": 2.42, "highest_plasma_frequency_eV": 3.79, "resistivity_times_mean_free_path_along_best_axis_1e-16_ohm_m2": 18.1, "resistivity_times_mean_free_path_along_worst_axis_1e-16_ohm_m2": 40.8}, "ground_state": {"method": "r²SCAN", "program": "dft", "energy_above_hull_meV_per_atom": 131, "magnetic_order": "none"}, "notes_on_the_results": {"notes": ["The plasma frequency is 3.79 eV along c, 2.75 along a and 2.42 along b, with a root mean square of 3.05. On their own k-mesh, these sums have 0.25 states per eV and atom at the Fermi level.", "The resistivity times λ is 18.1 × 10⁻¹⁶ Ω m² along c, 30.8 along a and 40.8 along b, with a harmonic mean of 26.7.", "The remaining notes are on the crystal's structure and ground state.", "The crystal's relaxation moved far from the starting structure.", "Started from a learned potential's guess instead, DFT relaxes the crystal into another form, with space group Cmc2_1 and 16.18 Å³ per atom, which is 71 meV per atom lower, and which the energy above the hull doesn't count."]}, "run_times": {"this_property": ["r²SCAN single point with band energies, 3 runs (12 atoms, 288 k-points): from 20 s (bands at 212 k-points) to 32 s (bands at 320 k-points) on 16 vCPUs, summing to 75 s.", "BoltzTraP2, band interpolation and Boltzmann transport, 2 runs (12 atoms, 4 bands): 3 s (81 irreducible k-points) and 3 s (212 irreducible k-points) on 4 vCPUs (AMD EPYC).", "Together these used 20 vCPU-minutes."]}}